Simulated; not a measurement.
{"film": "amorphous In–Ga–Zn oxide (In:Ga:Zn = 3:1:1)", "defect": "one F in place of an O", "series": "F atoms in place of O in amorphous In–Ga–Zn oxide (In:Ga:Zn = 3:1:1), from site to site", "method": "Plane-wave PAW DFT in our DFT code, at the one k-point (¼, ¼, ¼) and at the film's own fixed lattice. r²SCAN found the structures, with the middle of a smooth cutoff at 330 eV in the searches and then at 540 eV. HSE06, DD-PBE0 and HISS are single points at those structures, at 510 eV. DD-PBE0 has 1/ε∞ = 0.26 of exact exchange, by the film's calculated ε∞, and HISS is a double range-separated hybrid. An even number of electrons was relaxed without spin, and then tested for a lower magnetic state in r²SCAN, but not in the hybrids. \"HSE06, relaxed\" is no single point, but has each structure converged again in HSE06. At each charge DFT relaxed starting structures about the site. Where a first round of those gave a form of the wanted sort, with an even number of electrons, a learned potential proposed more. The lowest form of that sort was taken, which needn't be the lowest in the cell. Where hops were searched, it then settled, step by step, into any lower minimum that it reaches with its charge kept, either over less than 0.2 eV or, if that minimum is no hop away, by a way no higher than its lowest hop. The film wasn't annealed about it. At +1 it's the ion F⁻ at the chosen O's site, or within 2.5 Å of it. At −1, r²SCAN searched for a form that traps two further electrons on metals, of which one lies within 4.2 Å of that site or of the ion. Where there is none, or the level (+1/−1) lies over the conduction edge, it's a shallow donor as far as this search shows, and any such trap is at most metastable. Its starts had the ion at or beside its site, so that form and level are for an ion that has had no time to diffuse away. Parting into a neutral vacancy and a distant ion is often lower, and is estimated apart, where both were calculated. That adds the vacancy's formation energy to that of the added ion that is its cell's lowest in r²SCAN, with no interaction or barrier. Charge 0 wasn't searched, since all three traps of one electron that we tested gave it to the band in a larger cell. A hop moves the defect by over 1.5 Å, or changes which anions are bonded to each other. It keeps its charge all the way, and in r²SCAN has a barrier back of at least 0.15 eV. Ways on which the charge leaves for a band weren't aimed at, and don't count. A move of under 2.5 Å counts only if the ion both loses a metal and gains one. Changing places with an O was hardly searched. A hop may only cross the void that it's in, and leaving that can take several times as much, so the lowest doesn't show how mobile it is. Its hops were aimed at places between the film's atoms. Most leave its own site vacant, though an O may move in. Those by way of a second vacancy, which may be far lower, weren't searched. A hop's barrier is r²SCAN's highest saddle over the start, with no zero-point energy or correction for images. Where it has several, those within 0.1 eV of that one were tested too, and some lower ones, as where its prefactor is large. Its rate adds the waiting time over any of them that lengthens the wait by a quarter or more in some method. An untested one may still be the slowest. A rate is along that one way, and counts no time in any minimum but the start. A hop's end may fall further. A single hop may be undone, so these aren't the activation energies of diffusion. Climbing-image nudged elastic bands (NEBs) ran towards the likeliest neighbouring minima. A saddle was sought at each hump, and any that converged was relaxed down both sides, until saddles, or NEBs with no hump, joined the two ends, or a few rounds had run. The lowest hops found are given, with each sort of end in turn. Rates are from harmonic transition-state theory with quantum modes and no thermal expansion, times Skodje and Truhlar's tunnelling factor for a parabolic barrier. A prefactor is one saddle's rate divided by exp(−barrier/kT), so it includes the zero-point energy, which the barrier leaves out. Every method's rate has r²SCAN's prefactor, in which any other mode within 15 cm⁻¹ of zero counts as 15. The modes are the whole cell's, at the lower cutoff. Structures and charges are r²SCAN's. A way that was still unjoined after a few rounds of NEBs was dropped, unless those put it under every joined hop, in which case more were run. In, Ga and Zn count as bonded to O, F or N within 2.65, 2.35 and 2.5 Å, and to Cl within 0.35 more. Two anions are bonded within 2.1 Å, or 2.3 with Cl. A metal's count of O leaves out an added O₂. Its bond to O is broken or made if it passes that length by 0.15 Å on both sides.", "film's_making": "The film is modelled by 8 cubic, periodic and stoichiometric cells of 168 atoms, with no surface and no hydrogen of their own. A learned potential cooled each from a melt, at 10 K/ps from 1,900 to 700 K, at no pressure. r²SCAN relaxed the cells to zero pressure, though a cube keeps a shear stress of about 1 GPa, and aged them: it put a vacancy (neutral, and +2) or a proton at each O, or a hydride beside each metal atom, relaxed, undid that and relaxed again, and kept any form that was over 0.04 eV lower with no O–O or metal–metal bond. A wider search can still find lower ones. A sputtered or ALD film isn't made so, and its structure may differ.", "known_errors": "At 14 sites of seven such defects in two compositions, r²SCAN's search was repeated with about twice the starts and paths. Two, of F and Cl in an O's place, found lower starts and hadn't ended. Of the others' 14 lowest barriers, eight stayed within 0.05 eV, and six fell, by 3 to 23%, so a lower hop is often missed. Converged again in cells four times as large, in r²SCAN at the lower cutoff, 13 barriers moved by 0.06 eV (root mean square; 4% of their mean), and one of them by about 20%. Another, which moves 26 atoms, didn't converge there. At the same structures, 94 r²SCAN barriers, none of them O₂'s, differed in VASP by 0.05 eV (root mean square; 4% of their mean), and the oxide ion's by 9%. Against the RPA at the same structures, 131 barriers of F, Cl, N₂ and the oxide ion differed by 8% in r²SCAN, 4% in HSE06, 5% in DD-PBE0 and 14% in HISS (root mean squares, over their mean of 1.3 eV). These defects' prefactors weren't tested, and nor was the harmonic approximation.", "lab_check": "We know of no measured barrier or rate that is surely this defect's, so these values are unchecked.", "cell": {"atoms": "In42 Ga14 Zn14 O98", "side_Å": 13.04, "film's_density_g/cm³": 6.27}, "site": "cell 6, site 71 (In2GaZn), an O that was chosen at random, apart from its cell's others", "charges": [{"charge": "+1", "start": {"it_is": "a fluoride ion", "its_anions": [{"atom": "F", "its_metals_(and_how_many_O_each_has)": "Zn at 2.05 Å (4 O), In at 2.39 Å (5 O), In at 2.50 Å (5 O)", "Bader_charge_e": -0.81}]}, "search": "18 relaxations at neighbouring places, 16 NEBs and 20 saddles, some of which may be the same", "hops": [{"hop": "F changes places with an O", "its_move_Å": 2.96, "its_metals": {"kept": "In", "lost": "InZn", "gained": "InZn"}, "from_its_site_at_the_start_and_the_end_Å": [0.4, 3.0], "an_O_ends_within_1_Å_of_where_it_was": true, "saddles_on_the_way": 2, "film's_change": {"furthest_move": "F by 2.96 Å", "move_over_0.5_Å": "1 F and 1 O", "bonds_broken": "2 In–O and 1 Zn–O", "bonds_made": "1 Zn–O"}, "saddle": {"its_unstable_mode_moves_most": "O", "its_anions": [{"atom": "F", "its_metals_(and_how_many_O_each_has)": "Ga at 2.04 Å (4 O), In at 2.18 Å (6 O)", "Bader_charge_e": -0.81}], "moving_O's_metals": "In at 2.03 Å (4 O), In at 2.06 Å (5 O), In at 2.46 Å (6 O)", "atoms_within_3.5_Å_of_the_moving_O_xyz": "O 0.00 0.00 0.00; In 0.99 1.58 -0.78; In 1.12 -0.76 1.55; F -1.74 1.35 -1.09; In -2.15 -1.05 0.55; O -0.47 -2.21 1.42; Zn -0.11 -1.85 -1.93; O 2.87 -0.78 0.48; O -2.16 0.26 2.15; O -1.74 -2.44 -0.98; Zn -1.80 1.98 1.75; O 0.83 -0.65 -3.19; O 1.69 0.94 2.76; O 1.10 -3.15 -1.01", "imaginary_wavenumber_cm⁻¹": 87}, "end": {"it_is": "a fluoride ion", "its_anions": [{"atom": "F", "its_metals_(and_how_many_O_each_has)": "Zn at 2.01 Å (3 O), In at 2.12 Å (4 O), In at 2.22 Å (5 O)", "Bader_charge_e": -0.8}]}, "end_over_the_start_eV": {"r²SCAN": 0.62, "HSE06": 0.59, "DD-PBE0": 0.59, "HISS": 0.53, "HSE06, relaxed": 0.6}, "barrier_eV": {"r²SCAN": 1.48, "HSE06": 1.4, "DD-PBE0": 1.4, "HISS": 1.34, "HSE06, relaxed": 1.42}, "barrier's_range_across_methods": {"eV": 0.14, "percent_of_their_mean": 10}, "repeats": [{"method": "r²SCAN in VASP 6.6.1, with its usual PAW potentials (In_d, Ga_d, Zn, O and F), at 600 eV and at the same k-point and structures. Where a filled level lies within 0.5 eV of the conduction edge, the lower of a singlet and a triplet is taken. A charged cell's PBEsol start warns of BRMIX, as it begins from neutral atoms.", "barrier_eV": 1.53}], "zero-point_change_eV": 0.02, "rates": {"100 °C": {"prefactor_THz": 9.9, "log10_of_the_rate_per_second": {"r²SCAN": -7.0, "HSE06": -6.0, "DD-PBE0": -5.9, "HISS": -5.1, "HSE06, relaxed": -6.2}, "range_in_decades": 1.9}, "250 °C": {"prefactor_THz": 12.0, "log10_of_the_rate_per_second": {"r²SCAN": -1.2, "HSE06": -0.4, "DD-PBE0": -0.4, "HISS": 0.1, "HSE06, relaxed": -0.6}, "range_in_decades": 1.3}, "400 °C": {"prefactor_THz": 13.0, "log10_of_the_rate_per_second": {"r²SCAN": 2.0, "HSE06": 2.6, "DD-PBE0": 2.6, "HISS": 3.0, "HSE06, relaxed": 2.5}, "range_in_decades": 1.0}}}], "barriers_of_the_other_hops_that_were_found,_in_r²SCAN_at_the_lower_cutoff_eV": [1.75, 1.76, 1.96, 2.02, 2.23, 2.36]}], "note_on_the_runs": "A run of rough relaxations has up to four, with the time of all and the steps of the longest.", "run_times": ["rough r²SCAN relaxations of a search, in our DFT code, 5 runs (168 atoms): 241 to 1,933 s each on 4 vCPUs (AMD EPYC, Intel Xeon).", "rough r²SCAN bands, with their saddles and descents, in our DFT code, 16 runs (168 atoms): 878 to 5,698 s each on 4 vCPUs (AMD EPYC, Intel Xeon).", "r²SCAN saddle search and single point, in our DFT code (168 atoms): 333 s on 8 vCPUs (Intel Xeon).", "single points in HSE06, DD-PBE0, HISS, with the search for lower states, in our DFT code, 2 runs (168 atoms): 42 to 48 s each on one H100.", "HSE06 saddle search and single point, in our DFT code (168 atoms): 28 s on one H100.", "r²SCAN relaxation and single point, in our DFT code (168 atoms): 287 s on 8 vCPUs (Intel Xeon).", "HSE06 relaxation and single point, in our DFT code (168 atoms): 24 s on one H100.", "the whole cell's rough r²SCAN force constants, by finite differences, in our DFT code, 2 runs (168 atoms): 202 to 221 s each on one H100."]}